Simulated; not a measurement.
{"property": "local vibrational modes of a defect", "host": "α-quartz SiO₂", "formula": "SiO2", "defect": "C on a site of O paired with C on a site of O", "symbol": "C_O–C_O", "charge": "-1", "space_group_of_the_host": "P3_221", "series": ["Local modes of C on a site of O paired with another defect, in α-quartz SiO₂", "Local modes of C_O–C_O in α-quartz SiO₂, by charge", "Local modes of C_O–C_O(-1) across hosts"], "method": "Every value is calculated by DFT, and not measured, in the plane-wave PAW program VASP 6.6.1, and is in the meta-GGA r²SCAN unless it's under another method's name. The cell has 72 sites, on the lattice of r²SCAN in our DFT code, with one mean-value k-point, a cutoff of 500 eV and the PAW files C_GW_new, O_GW_new and Si. Its charge has a uniform background, and its forces no correction for that. Each run began with a rough one in PBEsol, from neutral atoms, whose mismatch in charge can set off a BRMIX warning there. The form and spin that it starts from were the lowest at this charge in HSE06, in a search of many sites, shapes and spins in our DFT code, on an earlier build, in which this charge is stable for some Fermi levels. That leaves out states whose carrier spreads into the host's bands. Such a search misses a lower form in about 4% of cases. r²SCAN relaxed that start, and moved each light atom (C#2 and C#1) by ±0.02 Å along three axes. The other force constants began as the perfect supercell's in r²SCAN, with guessed springs for new bonds. Those that a local mode needs were then calculated, by further moves along it, until at least 95% of it lay along calculated moves. That analysis is by our own code. To compare methods, the screened hybrid HSE06 and the GGAs PBEsol and RPBE were each set to relax the defect in that cell, and to move it there along the highest of those modes, up to three (only the highest of a degenerate set), allowing for a small change in their shape. As a check, r²SCAN did the same in a larger cell, of 144 sites. All keep that one lattice. Each method's own would change its values. There is no dispersion term, spin–orbit coupling, temperature or zero-point expansion of the lattice.", "lab_check": "For modes of heavier atoms, r²SCAN passed a check against 45 measured lines in semiconductors, with none in an oxide. It found no mode for one. Its harmonic values of the rest were 2.0% off on average and 9% at worst, and its changes between defects in one host were 8% off, with the right sign in 269 of the 270 that were over 3%. HSE06 was about 2% off, and PBEsol and RPBE 3 to 4% too low. Over both H and heavier atoms, 45 isotope shifts were 4.6% off. Most of the measured lines were read in abstracts, reviews and tables, and no mode in a gap of the host's bands was among them.", "known_error": "In 95 defects in oxides, nitrides and other crystals with wide gaps, a cell of about twice this size changed local modes by 0.5% on average and 2.6% at most, but for one that relaxed otherwise. A 2×2×2 k-mesh changed those of about 120 defects by 0.2% on average and 3% at most. Harder PAW files at 950 eV changed 115 defects' modes by 0.5% on average and 7% at most. Moving every atom changed three defects' by at most 0.2%. A mode near a band's edge can count as local in one cell and not in another, and one can be missed if it's weakly localised, above all in a gap, or if it lies mostly on a displaced neighbour. Under 1,000 cm⁻¹ HSE06's values, which come from its forces, are now and then rough. ", "definitions": "A local mode here lies outside the perfect crystal's phonon bands (over 1% above their top, or in a gap and 2.5% clear of them), and has at least 30% of its kinetic energy on the light atoms and their neighbours. The defect's other atoms may have modes of their own, which are given apart, and only where they were calculated and lie over 2% above the bands. The point group is that of the atoms within about 3 Å of the defect, to 0.05 Å. Modes that it makes degenerate are given as one, at their mean, since the cell's shape and its k-points can split them, and can lower the point group too. Wavenumbers are harmonic unless they're called anharmonic, and are for each element's commonest isotope. Whether a mode shows in infrared absorption or Raman scattering isn't calculated. A light atom's force constants and own wavenumbers are with every other atom held, along its three principal axes, and aren't lines of a spectrum. Its quartiles are those of the wavenumbers among which its kinetic energy along that axis is shared once all atoms move. Inside the host's bands these are rough, since they rest mostly on the perfect crystal's force constants, and are no sharp lines. A small v is a vacancy.", "structure_in_r²SCAN": {"shape": "One C lies between the sites, with 1 C at 1.50 Å and 2 Si at 1.80 to 1.82 Å. One C lies 0.70 Å from a 2-fold site of O, with 1 C at 1.50 Å and 2 Si at 1.80 to 1.82 Å. A 2-fold site of O is empty, 1.23 Å from the C and 2.71 Å from the C. Those two atoms are 1.50 Å apart.", "point_group": "C1", "atoms_Å": {"C#1": "0.000 0.000 0.000", "C#2": "-1.240 -0.489 0.689", "Si#3": "-0.635 -1.299 2.178", "Si#4": "-0.142 1.081 -1.437", "Si#5": "-2.988 -0.751 0.263", "Si#6": "1.427 -1.051 0.433", "O#7": "-1.044 0.306 -2.562", "O#8": "1.189 1.626 -2.274"}, "largest_force_left_eV/Å": 0.008}, "electrons_in_r²SCAN": {"net_spin_μB": 1, "moments_in_the_atoms'_spheres_μB": {"C#1": 0.2, "C#2": 0.22}, "least_gap_within_one_spin_at_the_k_point_eV": 2.79, "energies_of_other_net_spins_above_it_unrelaxed_eV": {"3 μB": 5.08}}, "top_of_the_host's_phonon_bands_in_r²SCAN": "1226 cm⁻¹, from the force constants of a perfect cell of 144 sites. Those lack the long-range field of the longest longitudinal optical waves, which may lie higher, or in a gap. Without that field a gap among the optical bands can also close, and a mode in it then isn't listed.", "local_modes": [{"r²SCAN_wavenumber_cm⁻¹": 1026, "degeneracy": 1, "lies": "in the gap between the host's phonon bands, from 861 to 1062 cm⁻¹", "motion": "It's shared by C#1 and C#2.", "shares_of_its_kinetic_energy": {"C#1": 0.46, "C#2": 0.2, "O#8": 0.07, "Si#4": 0.06, "Si#6": 0.04}, "moves_for_a_longest_of_1": {"C#1": "-0.56 0.61 -0.56", "C#2": "0.52 -0.15 0.38", "Si#3": "-0.05 0.02 -0.12", "Si#4": "0.01 -0.12 0.20", "Si#5": "-0.11 0.01 -0.01", "Si#6": "0.15 -0.09 0.05", "O#7": "-0.04 -0.05 -0.02", "O#8": "0.17 0.23 -0.19"}, "changes_of_bonds_with_those_moves": {"C#1–C#2": -0.21, "C#2–Si#3": -0.68, "C#2–Si#5": 0.67, "C#1–Si#4": -1.09, "C#1–Si#6": 1.11}, "direction_of_C#1's_move": "56° from the c axis", "isotopes_in_r²SCAN": [{"change": "¹³C in place of ¹²C at C#2 and C#1", "wavenumber_cm⁻¹": 1004, "shift_cm⁻¹": -21.7}], "by_method_cm⁻¹": {"r²SCAN": 1026, "HSE06": 1035, "PBEsol": 1005, "RPBE": 1006, "r²SCAN in the larger cell": 1037}, "methods'_range_as_%_of_their_mean": 3.0}, {"r²SCAN_wavenumber_cm⁻¹": 946, "degeneracy": 1, "lies": "in the gap between the host's phonon bands, from 861 to 1062 cm⁻¹", "motion": "It's shared by C#1 and C#2.", "shares_of_its_kinetic_energy": {"C#2": 0.5, "C#1": 0.2, "Si#3": 0.14, "Si#6": 0.05, "Si#5": 0.03, "Si#4": 0.02}, "moves_for_a_longest_of_1": {"C#1": "-0.49 0.33 -0.21", "C#2": "-0.40 0.38 -0.84", "Si#3": "0.10 -0.14 0.30", "Si#4": "0.04 -0.07 0.11", "Si#5": "0.11 -0.03 0.10", "Si#6": "0.14 -0.13 0.07", "O#7": "-0.03 -0.06 -0.03"}, "changes_of_bonds_with_those_moves": {"C#1–C#2": -0.37, "C#2–Si#3": 1.34, "C#2–Si#5": -0.65, "C#1–Si#4": -0.54, "C#1–Si#6": 0.82}, "direction_of_C#2's_move": "33° from the c axis", "isotopes_in_r²SCAN": [{"change": "¹³C in place of ¹²C at C#2 and C#1", "no_value": "It then mixes with other modes, or no longer counts as local."}, {"change": "³⁰Si in place of ²⁸Si at Si#3", "wavenumber_cm⁻¹": 942, "shift_cm⁻¹": -4.3}], "by_method_cm⁻¹": {"r²SCAN": 946, "HSE06": 957, "PBEsol": 932, "RPBE": 932, "r²SCAN in the larger cell": 953}, "methods'_range_as_%_of_their_mean": 2.7}], "light_atoms_in_r²SCAN": [{"atom": "C#2", "neighbours_Å": {"C#1": 1.5, "Si#3": 1.8, "Si#5": 1.819}, "principal_axes": [{"axis": "-0.99 -0.16 -0.02", "force_constant_eV/Å²": 40.6, "own_wavenumber_cm⁻¹": 960, "quartiles_cm⁻¹": [690, 1030, 1160]}, {"axis": "0.06 -0.48 0.88", "force_constant_eV/Å²": 32.6, "own_wavenumber_cm⁻¹": 860, "quartiles_cm⁻¹": [650, 950, 950]}, {"axis": "-0.15 0.86 0.48", "force_constant_eV/Å²": 7.51, "own_wavenumber_cm⁻¹": 412, "quartiles_cm⁻¹": [300, 450, 470]}]}, {"atom": "C#1", "neighbours_Å": {"C#2": 1.5, "Si#4": 1.804, "Si#6": 1.824}, "principal_axes": [{"axis": "-0.09 0.67 -0.74", "force_constant_eV/Å²": 40.6, "own_wavenumber_cm⁻¹": 959, "quartiles_cm⁻¹": [950, 1030, 1030]}, {"axis": "0.98 -0.09 -0.20", "force_constant_eV/Å²": 31.5, "own_wavenumber_cm⁻¹": 845, "quartiles_cm⁻¹": [580, 780, 1030]}, {"axis": "-0.20 -0.74 -0.64", "force_constant_eV/Å²": 7.66, "own_wavenumber_cm⁻¹": 417, "quartiles_cm⁻¹": [300, 430, 470]}]}], "bonds_by_method_Å": {"C#1–C#2": {"r²SCAN": 1.5, "HSE06": 1.49, "PBEsol": 1.486, "RPBE": 1.496, "r²SCAN in the larger cell": 1.497}}, "host_crystal": {"primitive_cell_Å": ["4.9192 0.0000 0.0000", "-2.4596 4.2602 0.0000", "0.0000 0.0000 5.4160"], "supercell_matrices": {"72 sites": [[-1, -2, -1], [1, 2, -1], [2, 0, -1]]}}, "run_times": ["r²SCAN relaxation, force constants and local modes, in VASP, in the small cell (72 atoms): 5,016 s on 16 vCPUs (Intel Xeon).", "HSE06 relaxation and displacements, in VASP, in the small cell (72 atoms): 5,865 s on 32 vCPUs (AMD EPYC).", "PBEsol relaxation and displacements, in VASP, in the small cell (72 atoms): 1,193 s on 16 vCPUs (AMD EPYC).", "RPBE relaxation and displacements, in VASP, in the small cell (72 atoms): 1,336 s on 16 vCPUs (AMD EPYC).", "r²SCAN relaxation and displacements, in VASP, in the main cell (144 atoms): 4,581 s on 32 vCPUs (AMD EPYC).", "r²SCAN single point at another spin, in VASP, in the small cell (72 atoms): 97 s on 16 vCPUs (AMD EPYC)."]}